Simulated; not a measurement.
{"formula": "LaCuZnAs2", "space_group": "P3m1", "property": "infrared spectrum", "method": {"name": "r²SCAN, from the harmonic vibrations at Γ and the Born charges", "program": "dft", "known_error": "In our tests of r²SCAN on 200 measured infrared and Raman lines of 41 crystals, half of the frequencies were within 1.6% and nine in ten within 7%, soft ones worst, but no intensity was compared with a measurement."}, "notes": ["By symmetry, the optical modes are 4A1 + 4E, seen in both Raman and infrared spectra.", "Only a few kinds of bond are examined in naming a mode's motion, so it may also stretch others.", "The lines are at their harmonic, transverse frequencies. Stability away from Γ wasn't calculated. Intensities are areas, averaged over directions and for a mole of the formula as it's written. A relative one has the largest as 100. Brackets give the direction of the field that is absorbed. Only the main shares of the kinetic energy are given."], "caution": "Some of these results are doubtful; see the notes after them.", "values": {"infrared_active_lines": 8, "strongest_line_cm-1": null}, "structure": {"cell": {"a": 4.194, "c": 6.946}, "sites": [["La", "1a", 0, 0, 0], ["Cu", "1b", "1/3", "2/3", 0.3428], ["Zn", "1c", "2/3", "1/3", 0.6093], ["As", "1b", "1/3", "2/3", 0.7192], ["As", "1c", "2/3", "1/3", 0.2527]], "relaxed_in": "r²SCAN", "starting_structure": "a guess, made by putting other elements into another crystal's structure, and relaxing or resizing it with learned potentials"}, "ground_state": {"method": "r²SCAN", "program": "dft", "energy_above_hull_meV_per_atom": 2, "magnetic_order": "none"}, "notes_on_the_results": {"notes": ["In r²SCAN the gap is only 0.29 eV, under the 0.3 eV that we ask of an infrared spectrum. So the spectrum's numbers are only as calculated, and none but the number of lines counts as a value.", "The Born charges, as means over directions and each element's atoms, are 4.29 for La, 0.53 for Cu, 2.18 for Zn and −3.50 for As.", "The remaining notes are on the crystal's structure and ground state.", "In r²SCAN, a gap as narrow as this crystal's is often half the real one, or less."]}, "run_times": {"this_property": ["r²SCAN DFPT Γ-point phonons, permittivity and Born charges with their ground state (5 atoms, 450 k-points, 1,176-point k-mesh for the density and further k-points of its own for the field's response): 50 s on 16 vCPUs (AMD EPYC)."]}}